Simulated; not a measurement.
{"formula": "Zr5Sn3Ge", "space_group": "P6_3/mcm", "property": "plasma frequency and Fermi velocity", "method": {"name": "r²SCAN", "program": "The DFT code and BoltzTraP2 26.3.1", "known_error": "In our tests on 28 metals, its plasma frequencies missed the measured ones by 13% in the median and were mostly too high, most of all in the magnets Fe and FeSn, at 1.7 and 2.6 times the measured."}, "notes": ["BoltzTraP2 interpolated the bands from 2093 irreducible k-points. The sums over the Fermi surface are at 300 K, without spin–orbit coupling. The plasma frequency is Drude's, unscreened. All electrons are taken to have one mean free path λ, which isn't calculated. Correlations that make electrons heavier are left out."], "values": {"plasma_frequency_eV": 2.85, "rms_fermi_velocity_1e5_m_per_s": 3.69, "resistivity_times_mean_free_path_1e-16_ohm_m2": 23.8, "lowest_plasma_frequency_eV": 2.24, "highest_plasma_frequency_eV": 3.78, "resistivity_times_mean_free_path_along_best_axis_1e-16_ohm_m2": 14.9, "resistivity_times_mean_free_path_along_worst_axis_1e-16_ohm_m2": 33.7}, "structure": {"cell": {"a": 8.701, "c": 5.898}, "sites": [["Zr", "4d", "1/3", "2/3", 0], ["Zr", "6g", 0.2622, 0, 0.25], ["Sn", "6g", 0.6063, 0, 0.25], ["Ge", "2b", 0, 0, 0]], "relaxed_in": "r²SCAN", "starting_structure": "a guess, made by putting other elements into another crystal's structure, and relaxing or resizing it with learned potentials"}, "ground_state": {"method": "r²SCAN", "program": "dft", "energy_above_hull_meV_per_atom": 0, "magnetic_order": "none"}, "notes_on_the_results": {"notes": ["The plasma frequency is 2.24 eV in the ab plane and 3.78 along c, with a root mean square of 2.85. On their own k-mesh, these sums have 0.49 states per eV and atom at the Fermi level.", "The resistivity times λ is 33.7 × 10⁻¹⁶ Ω m² in the ab plane and 14.9 along c, with a harmonic mean of 23.8."]}, "run_times": {"this_property": ["r²SCAN single point with band energies, 12 runs (18 atoms, 175 k-points): from 12 s (bands at 30 k-points) to 1.7 min (bands at 1,047 k-points) on 16 vCPUs (AMD EPYC), summing to 10 min.", "BoltzTraP2, band interpolation and Boltzmann transport, 6 runs (18 atoms, 9 bands): from 3 s (30 irreducible k-points) to 48 s (2,093 irreducible k-points) on 4 vCPUs (AMD EPYC), summing to 71 s.", "Together these used 2.7 vCPU-hours."]}}